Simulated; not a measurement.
{"series": "Wet etching by HF₂⁻, with 6 further water molecules: M(OH)₂ with two M′H₃ groups, one of which leaves", "what_changes": "the elements M and M′", "about": "These values are gathered from the members' own records, and the series may have further members that aren't given here. A pair of members is compared in the methods that have both. The methods disagree on it if two put it in opposite orders, each by more than any stated margin, and it's otherwise too close to tell if one is within that margin. Signs are counted likewise. A percentage is null where the mean size is within the margin. Agreement between methods doesn't show that they're right.", "quantities": [{"quantity": "the free-energy barrier at 25 °C, in kJ/mol, as the largest rise from the separate reactants, their complex or an intermediate", "methods_and_checks": ["Each cluster is a free molecule, whose name gives the bond that breaks after a dash, or as atoms 1 and 2 of its SMILES, and one step's rate isn't a film's etch rate. The functionals' values are def2-TZVPD single points by PySCF 2.15.1, in SMD water unless another continuum is named, on B3LYP-D4's structures, which a learned potential proposed, and with B3LYP-D4's vibrations. Any CCSD(T) is Psi4 1.11's DLPNO, with MP2's correction to the basis limit and ωB97M-V's solvation. The separate reactants are the cluster alone, and the etchant with its waters, each at 1 mol/L but for water, which is pure. Every method's barrier is along the path whose top is the lowest found by ωB97M-V, though it may start from a minimum beside that path, and every method's highest free energy is on that same path, which needn't be the lowest by the other methods. These calculations missed their check against measurements. ωB97M-V's barriers are 13 kJ/mol (17%) off on average for molecules in water, and order 49 of 53 clearly different pairs rightly, but its differences are about as far off as the measured ones are large. Against films' etch rates it's 27 kJ/mol (30%) off for Si, Ge and their compounds, and 44 (54%) too low for metals' oxides. It orders only 24 of 35 clear pairs of films rightly, and wrongly makes nitride faster than silica in dilute HF, and Ge slower than Si in H₂O₂."], "members": [{"member": "Si(SiH₃)(OH)₂–SiH₃", "note": "Associative.", "ωB97M-V": 57.1, "PBE0-D3(BJ)": 56.5, "r²SCAN-D4": 53.3, "LC-ωPBE-D3(BJ)": 73.2, "ωB97M-V in C-PCM": 55.4}, {"member": "Si(GeH₃)(OH)₂–GeH₃", "note": "Associative.", "ωB97M-V": 49.1, "PBE0-D3(BJ)": 49.7, "r²SCAN-D4": 47.7, "LC-ωPBE-D3(BJ)": 57.1, "ωB97M-V in C-PCM": 45.2}, {"member": "Ge(SiH₃)(OH)₂–SiH₃", "note": "Associative.", "ωB97M-V": 140.1, "PBE0-D3(BJ)": 131.0, "r²SCAN-D4": 133.6, "LC-ωPBE-D3(BJ)": 148.2, "ωB97M-V in C-PCM": 135.8}, {"member": "Ge(GeH₃)(OH)₂–GeH₃", "note": "Associative.", "ωB97M-V": 123.1, "PBE0-D3(BJ)": 117.2, "r²SCAN-D4": 114.9, "LC-ωPBE-D3(BJ)": 137.5, "ωB97M-V in C-PCM": 121.1}], "agreement": {"margin": 4.0, "all methods": {"on_each_member's_sign": {"agree": 4, "disagree": 0}, "on_each_pair's_order": {"agree": 6, "disagree": 0}}, "PBE0-D3(BJ) against ωB97M-V": {"on_each_member's_sign": {"agree": 4, "disagree": 0}, "on_each_pair's_order": {"agree": 6, "disagree": 0}, "mean_difference": -3.75, "mean_absolute_difference_as_percent_of_the_mean_size": 4.4, "mean_absolute_difference_in_changes_between_members_as_percent_of_their_mean_size": 10.1}, "r²SCAN-D4 against ωB97M-V": {"on_each_member's_sign": {"agree": 4, "disagree": 0}, "on_each_pair's_order": {"agree": 6, "disagree": 0}, "mean_difference": -4.97, "mean_absolute_difference_as_percent_of_the_mean_size": 5.4, "mean_absolute_difference_in_changes_between_members_as_percent_of_their_mean_size": 6.8}, "LC-ωPBE-D3(BJ) against ωB97M-V": {"on_each_member's_sign": {"agree": 4, "disagree": 0}, "on_each_pair's_order": {"agree": 6, "disagree": 0}, "mean_difference": 11.7, "mean_absolute_difference_as_percent_of_the_mean_size": 12.6, "mean_absolute_difference_in_changes_between_members_as_percent_of_their_mean_size": 9.0}, "ωB97M-V in C-PCM against ωB97M-V": {"on_each_member's_sign": {"agree": 4, "disagree": 0}, "on_each_pair's_order": {"agree": 6, "disagree": 0}, "mean_difference": -2.97, "mean_absolute_difference_as_percent_of_the_mean_size": 3.2, "mean_absolute_difference_in_changes_between_members_as_percent_of_their_mean_size": 2.9}}}, {"quantity": "the path's highest free energy above the separate reactants at 25 °C, in kJ/mol", "methods_and_checks": ["Each cluster is a free molecule, whose name gives the bond that breaks after a dash, or as atoms 1 and 2 of its SMILES, and one step's rate isn't a film's etch rate. The functionals' values are def2-TZVPD single points by PySCF 2.15.1, in SMD water unless another continuum is named, on B3LYP-D4's structures, which a learned potential proposed, and with B3LYP-D4's vibrations. Any CCSD(T) is Psi4 1.11's DLPNO, with MP2's correction to the basis limit and ωB97M-V's solvation. The separate reactants are the cluster alone, and the etchant with its waters, each at 1 mol/L but for water, which is pure. Every method's barrier is along the path whose top is the lowest found by ωB97M-V, though it may start from a minimum beside that path, and every method's highest free energy is on that same path, which needn't be the lowest by the other methods. These calculations missed their check against measurements. ωB97M-V's barriers are 13 kJ/mol (17%) off on average for molecules in water, and order 49 of 53 clearly different pairs rightly, but its differences are about as far off as the measured ones are large. Against films' etch rates it's 27 kJ/mol (30%) off for Si, Ge and their compounds, and 44 (54%) too low for metals' oxides. It orders only 24 of 35 clear pairs of films rightly, and wrongly makes nitride faster than silica in dilute HF, and Ge slower than Si in H₂O₂."], "members": [{"member": "Si(SiH₃)(OH)₂–SiH₃", "ωB97M-V": 57.1, "PBE0-D3(BJ)": 56.5, "r²SCAN-D4": 53.3, "LC-ωPBE-D3(BJ)": 73.2, "ωB97M-V in C-PCM": 55.4}, {"member": "Si(GeH₃)(OH)₂–GeH₃", "ωB97M-V": 49.1, "PBE0-D3(BJ)": 49.7, "r²SCAN-D4": 47.7, "LC-ωPBE-D3(BJ)": 57.1, "ωB97M-V in C-PCM": 45.2}, {"member": "Ge(SiH₃)(OH)₂–SiH₃", "ωB97M-V": 140.1, "PBE0-D3(BJ)": 131.0, "r²SCAN-D4": 133.6, "LC-ωPBE-D3(BJ)": 148.2, "ωB97M-V in C-PCM": 135.8}, {"member": "Ge(GeH₃)(OH)₂–GeH₃", "ωB97M-V": 123.1, "PBE0-D3(BJ)": 117.2, "r²SCAN-D4": 114.9, "LC-ωPBE-D3(BJ)": 137.5, "ωB97M-V in C-PCM": 121.1}], "agreement": {"margin": 4.0, "all methods": {"on_each_member's_sign": {"agree": 4, "disagree": 0}, "on_each_pair's_order": {"agree": 6, "disagree": 0}}, "PBE0-D3(BJ) against ωB97M-V": {"on_each_member's_sign": {"agree": 4, "disagree": 0}, "on_each_pair's_order": {"agree": 6, "disagree": 0}, "mean_difference": -3.75, "mean_absolute_difference_as_percent_of_the_mean_size": 4.4, "mean_absolute_difference_in_changes_between_members_as_percent_of_their_mean_size": 10.1}, "r²SCAN-D4 against ωB97M-V": {"on_each_member's_sign": {"agree": 4, "disagree": 0}, "on_each_pair's_order": {"agree": 6, "disagree": 0}, "mean_difference": -4.97, "mean_absolute_difference_as_percent_of_the_mean_size": 5.4, "mean_absolute_difference_in_changes_between_members_as_percent_of_their_mean_size": 6.8}, "LC-ωPBE-D3(BJ) against ωB97M-V": {"on_each_member's_sign": {"agree": 4, "disagree": 0}, "on_each_pair's_order": {"agree": 6, "disagree": 0}, "mean_difference": 11.7, "mean_absolute_difference_as_percent_of_the_mean_size": 12.6, "mean_absolute_difference_in_changes_between_members_as_percent_of_their_mean_size": 9.0}, "ωB97M-V in C-PCM against ωB97M-V": {"on_each_member's_sign": {"agree": 4, "disagree": 0}, "on_each_pair's_order": {"agree": 6, "disagree": 0}, "mean_difference": -2.97, "mean_absolute_difference_as_percent_of_the_mean_size": 3.2, "mean_absolute_difference_in_changes_between_members_as_percent_of_their_mean_size": 2.9}}}]}